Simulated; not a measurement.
{"property": "cleavage", "host": "GaSe", "host_structure": "β-GaS-type", "plane": "(0 0 0 1)", "series": ["The cleavage of β-GaS-type GaSe", "The cleavage of β-GaS-type crystals on (0 0 0 1)"], "definition": "The work of separation is the energy to part the crystal at a cut, per unit area, and so is the sum of the two new faces' energies. The rigid one moves the two sides apart with no atom relaxed, and the traction is its slope with the opening. The cut is the one with the lowest relaxed work that was found in the plane's own cell, and the lowest work also counts any wider cell that was searched. Griffith's toughness is the stress intensity at which a sharp mode-I crack on this plane releases the lowest work, by anisotropic elasticity in plane strain. It is given as a range over the directions of the crack's front. It leaves out lattice trapping and plastic flow, so a ductile metal's real toughness is far higher. The z axis is the plane's normal, so a slab's upper face is (0 0 0 1).", "method": "r²SCAN+rVV10 in VASP 6.6.1 (a patched build), on 8 atoms that are 16.1 Å thick, in a cell of 3.76 × 3.76 Å at 60°, with about 12.5 Å of vacuum once they're apart. The learned potential PET-MAD ranked 4 cuts of the plane's own cell, and searched the lowest for other forms, in 38 relaxations from shakes and bursts of heat. It searched 1 doubled cell and the 2×2 one likewise, for reconstructions and stepped cuts, in 843 more. r²SCAN+rVV10 then relaxed the starts that are listed, and every value and structure here is DFT's. No atom was added or removed, and a reconstruction of a longer period would be missed. Proposed forms in which a layer peels off were left out, since in a metastable crystal they begin another phase. So were clean faces on which the search's heat or hard shakes had put an atom on another element's site, or sunk one metal below another, which takes diffusion. The slab's middle, with 2 of its atoms, was held as in the crystal. The rest was relaxed on 36 k-points, and the energy is on 100 k-points, with Gaussian smearing of 0.1 eV and, where its faces differ, a dipole correction. A relaxation had that only if the slab has a gap and its two vacuum levels differ by over 1 eV. The closed cell has the same points in the plane, and its cut was opened by lengthening its third vector, with fewer points along that as it opens. All values are from plane waves to 600 eV and the PAW datasets Ga_h and Se_GW (but Se_sv_GW in rev-vdW-DF2 and Se_sv_GW in optB88-vdW). Stresses were corrected for the basis's Pulay stress. The clean cells were run without spin. rev-vdW-DF2 and optB88-vdW repeated the key energies, and the traction at r²SCAN+rVV10's peak, as single points on its structures, strained to their own lattices. The other functionals had the starting moments of r²SCAN+rVV10's magnetic states, and tried no others. Bader's charges are from critic2. Neighbours are listed out to 2.98 Å, or to 1.22 times the nearest one's distance if that is more, and gaps are those on the k-mesh. There is no spin–orbit coupling, zero-point motion or temperature.", "known_errors": "On the cases calculated so far, the main method missed its check against published measurements, most of them taken from abstracts or at second hand: Griffith's toughness was off by 31% (0.18 MPa√m) at the median of 37 measured planes of brittle crystals, and too low in 25, and the order was right in 92% of the pairs whose measurements differ by over 30%. The plane of lowest toughness was one that is seen to cleave most readily in 36 of 47 crystals. In a sample of planes, a finer k-mesh or a thicker slab moved the work by under 1%, but by 3% where a face reconstructs deeply. Single points in a second code, our DFT code, on the same structures gave most works within 2%, and all within about 4%. With dispersion a slab still attracts its images: twice the vacuum raised such functionals' works by up to 0.013 J/m², which is 3% of a layered crystal's. A harder search of the wider cells was then added wherever a wider form competes, except in metallic elements, but such a plane may have a still lower one. The traction is that of the cut of the lowest rigid work, and on the learned potential another cut's peak is over 10% lower in 4% of planes. ", "rigid_work_of_separation_J_per_m2": {"r2SCAN+rVV10": 0.243, "rev-vdW-DF2": 0.22, "optB88-vdW": 0.278}, "relaxed_work_of_separation_J_per_m2": {"r2SCAN+rVV10": 0.243, "rev-vdW-DF2": 0.22, "optB88-vdW": 0.278}, "agreement_on_the_lowest_work": "The methods span 0.058 J/m², or 23% of their mean size.", "peak_traction_GPa": {"r2SCAN+rVV10": 1.14, "rev-vdW-DF2": 0.98, "optB88-vdW": 1.11}, "agreement_on_the_traction": "The methods span 0.16 GPa, or 15% of their mean size.", "opening_at_the_peak_r2SCAN+rVV10_ang": 0.8, "Griffith_toughness_r2SCAN+rVV10_MPa_sqrt_m": [0.087, 0.087], "stiffness_along_the_normal_r2SCAN+rVV10_GPa": 35, "cut": {"bonds_broken_in_the_cell": "none", "outermost_atoms": "1 Se on both faces", "gap_between_its_atomic_planes_ang": 3.31}, "perfect_crystal_r2SCAN+rVV10": {"space_group": "P6_3/mmc (194)", "conventional_cell_to_which_the_indices_refer": {"a_ang": 3.757, "c_ang": 16.117, "gamma": 120.0}, "gap_eV": 1.41, "atoms": [{"element": "Se", "neighbours_ang": "3 Ga at 2.459", "bader_charge_e": -0.73}, {"element": "Ga", "neighbours_ang": "1 Ga at 2.434, 3 Se at 2.459", "bader_charge_e": 0.73}]}, "rigid_opening_r2SCAN+rVV10": {"columns": ["opening_ang", "energy_J_per_m2", "traction_GPa", "gap_eV"], "rows": ["0 | 0.0 | -0.06 | 1.41", "0.15 | 0.003 | 0.5 | 1.47", "0.3 | 0.013 | 0.81 | 1.52", "0.45 | 0.028 | 1.03 | 1.58", "0.6 | 0.044 | 1.08 | 1.62", "0.8 | 0.066 | 1.14 | 1.68", "1.05 | 0.093 | 1.0 | 1.74", "1.4 | 0.125 | 0.83 | 1.81", "1.9 | 0.159 | 0.56 | 1.88", "2.6 | 0.189 | 0.3 | 1.94", "3.6 | 0.213 | 0.14 | 1.99", "apart | 0.243 | – | 2.02"]}, "starts_on_the_coarser_mesh_r2SCAN+rVV10": [{"start": "the rigid cut", "work_J_per_m2": 0.24, "ended": "as the one given"}, {"start": "a shake of the best", "work_J_per_m2": 0.24}], "relaxed_slab_r2SCAN+rVV10": {"slab_gap_eV": 2.02, "ionisation_energy_of_the_highest_filled_level_which_may_be_a_surface_state_eV": 5.73, "outermost_atoms_of_either_face": [{"element": "Se", "depth_ang": 0.0, "moved_outwards_ang": 0.0, "moved_sideways_ang": 0.0, "neighbours_ang": "3 Ga at 2.459", "bader_charge_e": -0.73}, {"element": "Ga", "depth_ang": 1.16, "moved_outwards_ang": 0.0, "moved_sideways_ang": 0.0, "neighbours_ang": "1 Ga at 2.434, 3 Se at 2.459", "bader_charge_e": 0.74}], "structure": {"cell_ang": [[3.757, 0.0, 0.0], [1.878, 3.254, 0.0], [0.0, 0.0, 25.3]], "atoms_ang": ["Se -1.878 1.085 6.250", "Ga -1.878 -1.085 7.409", "Ga -1.878 -1.085 9.843", "Se -1.878 1.085 11.002", "Se -1.878 -1.085 14.309", "Ga -1.878 1.085 15.468", "Ga -1.878 1.085 17.902", "Se -1.878 -1.085 19.061"]}}, "run_times": ["r²SCAN+rVV10 relaxation of the crystal, in VASP (8 atoms): 2,608 s on 16 vCPUs (AMD EPYC).", "a search of cuts and their faces on the learned potential PET-MAD (8 atoms): 71 s on 16 vCPUs (AMD EPYC).", "r²SCAN+rVV10 relaxation of a slab, in VASP (8 atoms): 92 s on 16 vCPUs (Intel Xeon).", "r²SCAN+rVV10 relaxation of a slab, from a shake, in VASP (8 atoms): 691 s on 16 vCPUs (AMD EPYC).", "r²SCAN+rVV10 single point of the closed cell, in VASP (8 atoms): 1,386 s on 16 vCPUs (Intel Xeon).", "r²SCAN+rVV10 single point of a slab, in VASP, 2 runs (8 atoms): 286 to 322 s each on 16 vCPUs (AMD EPYC, Intel Xeon).", "r²SCAN+rVV10 single point of a partly opened cut, in VASP, 10 runs (8 atoms): 227 to 589 s each on 16 vCPUs (AMD EPYC, Intel Xeon).", "rev-vdW-DF2 relaxation of the crystal, in VASP (8 atoms): 593 s on 32 vCPUs (AMD EPYC).", "rev-vdW-DF2 single point of the closed cell, in VASP (8 atoms): 127 s on 16 vCPUs (AMD EPYC).", "rev-vdW-DF2 single point of a slab, in VASP, 2 runs (8 atoms): 78 to 148 s each on 16 vCPUs (AMD EPYC).", "rev-vdW-DF2 single point of a partly opened cut, in VASP (8 atoms): 206 s on 16 vCPUs (Intel Xeon).", "optB88-vdW relaxation of the crystal, in VASP (8 atoms): 813 s on 32 vCPUs (Intel Xeon).", "optB88-vdW single point of the closed cell, in VASP (8 atoms): 82 s on 16 vCPUs (Intel Xeon).", "optB88-vdW single point of a slab, in VASP, 2 runs (8 atoms): 115 to 116 s each on 16 vCPUs (AMD EPYC).", "optB88-vdW single point of a partly opened cut, in VASP (8 atoms): 183 s on 16 vCPUs (Intel Xeon).", "a search of faces in a wider cell on the learned potential PET-MAD, 2 runs (16 to 32 atoms): 469 to 1,044 s each on 16 vCPUs (AMD EPYC, Intel Xeon).", "r²SCAN+rVV10 phonons and stiffness of the unstrained crystal, in VASP (32 atoms): 11,831 s on 32 vCPUs (AMD EPYC)."]}